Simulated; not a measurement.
{"property": "how strain changes a point defect's energies", "host": "monoclinic ZrO2", "formula": "ZrO2", "defect": "F on a site of O", "symbol": "F_O", "method": "Plane-wave PAW DFT, in a supercell of 144 sites with one k-point away from Γ, Gaussian smearing of 0.01 eV and no symmetry, at 0 K and without vibrations, dispersion or spin–orbit coupling. Each charge starts from its own lowest site, structure and spin, which a search of many sites, rebonded shapes and random moves had found in r²SCAN and HSE06, without strain and with an older build. HSE06 relaxed the atoms to 0.005 eV/Å without strain, and to 0.01 at each strain of the series. DD-r²SCAN, r²SCAN and HSEsol each moved the atoms again, without strain. Each method has its own lattice and elastic constants, and its cutoff's middle is 510 eV in HSE06, 570 eV in DD-r²SCAN, 570 eV in r²SCAN and 570 eV in HSEsol. DD-r²SCAN is a dielectric-dependent global hybrid on r²SCAN, whose 20.6% of exact exchange is the inverse of r²SCAN's optical permittivity. Each relaxed cell was searched for lower electronic states, with an open shell's net spin held. A strained one starts from the unstrained structure and magnetic order, so another form may come lower under strain. Dipoles come from the stress less the perfect supercell's, averaged over the defect's own symmetry. Charged formation energies have Kumagai and Oba's correction, with r²SCAN's static permittivity and its slope in the strain. Their dipoles take the band edge's own slope, in place of the program's estimated offset.", "known_error": "Against measurements, and as a share of their mean size, HSE06 missed the volumes of 12 dopants in Si, Ge, GaAs and diamond by 20% on average, the pressure shifts of 16 levels in Si, Ge, GaAs and InP by 19%, and the traceless dipoles of 6 defects in Si and diamond by 26%, with every clear sign right. Most of those levels' shifts are largely the band's own. No other host was checked, and so no oxide or nitride.", "definitions": "Strain and stress are positive in tension. The conventional cell's a lies along x and its b in the plane of x and y, and tensors are listed as xx, yy, zz, yz, xz and xy. The elastic dipole is minus the formation energy's slope in the strain, with the atoms' chemical potentials fixed. The relaxation volume is that energy's slope in the pressure, where 1 Å³ is 6.24 meV/GPa. It's the crystal's change of volume at a fixed number of sites. An atom's listed neighbours are only its nearest, and may leave out bonds that are over about a tenth longer. A charged defect's values depend on where its electrons go, and have the Fermi level tied to the valence band's top unless they name the conduction band. Where a strain splits either edge, dipoles and slopes take its mean, while the series takes the highest valence state and the lowest conduction one. Under biaxial strain the crystal is a film on the named plane with a free face, and under uniaxial stress a bar along the named direction with free sides, both by linear elasticity. The values hold only for the printed form and its copies under the host's symmetry. Any form on an unlike site or along an unlike bond wasn't strained, though it can lie close in energy and have slopes of the other sign.", "notes": ["All the methods share a supercell and k-point that needn't have the host's symmetry. Where an unpaired electron has nearly equal orbitals to choose from, that can pick one or turn the dipole.", "r²SCAN has no value for the charge 0, since a carrier spread over the supercell."], "host_crystal": {"space_group": "P2_1/c", "a_b_c_Å": {"HSE06": [5.15, 5.197, 5.323], "DD-r²SCAN": [5.135, 5.199, 5.305], "r²SCAN": [5.153, 5.225, 5.33], "HSEsol": [5.11, 5.179, 5.268]}, "β_in_HSE06_degrees": 99.6, "volume_per_atom_Å3": {"HSE06": 11.71, "DD-r²SCAN": 11.65, "r²SCAN": 11.8, "HSEsol": 11.46}, "bulk_modulus_GPa": {"HSE06": 203, "DD-r²SCAN": 185, "r²SCAN": 176, "HSEsol": 183}, "elastic_constants_in_HSE06_GPa": {"C11": 344, "C12": 177, "C13": 107, "C15": 45, "C22": 393, "C23": 170, "C25": -6, "C33": 293, "C35": 1, "C44": 87, "C46": -10, "C55": 92, "C66": 130}, "band_gap_eV": {"HSE06": 5.3, "DD-r²SCAN": 6.02, "r²SCAN": 4.15, "HSEsol": 5.23}, "gap_under_pressure_meV_per_GPa": {"HSE06": -3.6, "DD-r²SCAN": 1.9, "r²SCAN": 0.8, "HSEsol": 6.7}, "dipole_to_add_per_unit_charge_for_the_conduction_band_in_HSE06_eV": [0.1, 3.7, -3.5, 0.0, -2.1, 0.0]}, "states": [{"charge": 1, "net_spin_μB": 0, "structure_in_HSE06": {"point_group_within_0.1_Å": "1", "in_words": "One F has 3 Zr at 2.16 to 2.29 Å and 2 O at 2.49 to 2.55 Å, and lies on a site of O, which in the perfect crystal has 3 neighbours at a mean 2.08 Å.", "nearest_atoms_Å": ["F 0.00 0.00 0.00", "Zr -1.78 1.19 -0.29", "Zr 1.33 -1.57 -0.75", "Zr 0.83 0.74 2.00", "O 2.27 -0.43 0.92", "O -0.90 1.79 1.58"]}, "Bader_charges_and_volumes_in_HSE06": "F -0.81 e and 11.6 Å³; the perfect host's O -1.36 e and 12.7 Å³; the perfect host's Zr +2.73 e and 9.8 Å³", "elastic_dipole_eV": {"HSE06": [-1.3, 1.5, 2.4, 0.5, 0.7, -2.3], "DD-r²SCAN": [-2.0, 1.5, 1.0, 0.4, 0.9, -2.4], "r²SCAN": [-1.8, 1.6, 1.0, 0.4, 0.8, -2.3], "HSEsol": [-2.3, 1.6, 0.4, 0.5, 1.0, -2.4]}, "relaxation_volume_Å3": {"HSE06": 0.5, "DD-r²SCAN": -0.5, "r²SCAN": -0.4, "HSEsol": -1.0}, "relaxation_volume_with_the_Fermi_level_at_the_conduction_band_Å3": {"HSE06": 0.0, "DD-r²SCAN": -0.2, "r²SCAN": -0.3, "HSEsol": 0.1}, "slopes_of_the_formation_energy": {"meV_per_%_of_biaxial_strain": {"(0 0 1)": {"HSE06": 24, "DD-r²SCAN": 18, "r²SCAN": 15, "HSEsol": 14}}, "meV_per_%_of_strain_under_uniaxial_stress": {"[1 0 0]": {"HSE06": 25, "DD-r²SCAN": 32, "r²SCAN": 30, "HSEsol": 36}}}}, {"charge": 0, "net_spin_μB": 1, "structure_in_HSE06": {"point_group_within_0.04_Å": "1", "in_words": "One F has 3 Zr at 2.19 to 2.27 Å and 2 O at 2.49 to 2.56 Å, and lies on a site of O, which in the perfect crystal has 3 neighbours at a mean 2.08 Å. The largest moments, in μB, are 0.35 on Zr.", "nearest_atoms_Å": ["F 0.00 0.00 0.00", "Zr 1.30 -1.60 -0.73", "Zr -1.83 1.22 -0.24", "Zr 0.81 0.70 2.01", "O 2.25 -0.47 0.94", "O -0.93 1.75 1.61"]}, "Bader_charges_and_volumes_in_HSE06": "F -0.82 e and 11.7 Å³", "elastic_dipole_eV": {"HSE06": [2.5, 1.7, 2.2, -0.3, -1.8, -0.2], "DD-r²SCAN": [2.7, 1.5, 2.8, -0.4, -2.0, 0.1], "HSEsol": [2.4, 1.6, 2.4, -0.3, -1.9, -0.4]}, "relaxation_volume_Å3": {"HSE06": 2.0, "DD-r²SCAN": 2.9, "HSEsol": 2.6}, "slopes_of_the_formation_energy": {"meV_per_%_of_biaxial_strain": {"(0 0 1)": {"HSE06": -29, "DD-r²SCAN": -21, "HSEsol": -23}}, "meV_per_%_of_strain_under_uniaxial_stress": {"[1 0 0]": {"HSE06": -24, "DD-r²SCAN": -31, "HSEsol": -27}}}}], "levels": [{"transition": "(+1/0)", "above_the_valence_band_eV": {"HSE06": 5.1, "DD-r²SCAN": 5.56, "HSEsol": 5.12}, "growth_of_its_distance_from_the_valence_band_meV_per_GPa": {"HSE06": 9, "DD-r²SCAN": 21, "HSEsol": 23}, "growth_of_its_distance_from_the_conduction_band_meV_per_GPa": {"HSE06": -13, "DD-r²SCAN": -19, "HSEsol": -16}}], "agreement_of_the_methods": "Each of the defect's volumes and slopes has 3 to 4 methods. Of the 8 that aren't close to zero, they differ on the sign of 1 (the volume of the charge +1), and their range is a median 31% of the largest size. They agree on the order of the charges' volumes.", "series_in_HSE06": {"hydrostatic_pressure": {"volume_change_%": [-1.5, 0.0, 1.5], "pressure_GPa": [2.91, 0.0, -3.05], "band_gap_eV": [5.294, 5.296, 5.311], "charge_+1": {"change_in_formation_energy_meV": [1, 0, -18], "the_same_at_the_conduction_band_meV": [-1, 0, -4], "mean_distance_from_F_to_its_3_nearest_Zr_Å": [2.208, 2.216, 2.228]}, "charge_0": {"change_in_formation_energy_meV": [41, 0, -38], "mean_distance_from_F_to_its_3_nearest_Zr_Å": [2.216, 2.225, 2.236]}, "(+1/0)_above_the_valence_band_eV": [5.143, 5.103, 5.084]}, "biaxial_strain_on_(0 0 1)": {"strain_%": [-2.0, -1.0, 0.0, 1.0, 2.0], "stress_GPa": [-8.19, -4.09, 0.0, 3.97, 7.74], "volume_change_per_unit_strain": 1.05, "band_gap_eV": [5.553, 5.396, 5.296, 5.226, 5.17], "rise_of_the_valence_top_beyond_its_mean_slope_meV": [-42, -12, 0, -10, -36], "charge_+1": {"change_in_formation_energy_meV": [-92, -36, 0, 14, 11], "the_same_at_the_conduction_band_meV": [165, 64, 0, -56, -115], "mean_distance_from_F_to_its_3_nearest_Zr_Å": [2.2, 2.207, 2.216, 2.227, 2.238]}, "charge_0": {"change_in_formation_energy_meV": [48, 26, 0, -33, -73], "mean_distance_from_F_to_its_3_nearest_Zr_Å": [2.209, 2.216, 2.225, 2.234, 2.244]}, "(+1/0)_above_the_valence_band_eV": [5.244, 5.165, 5.103, 5.056, 5.019]}, "uniaxial_stress_along_[1 0 0]": {"strain_%": [-1.0, 0.0, 1.0], "stress_GPa": [-2.3, 0.0, 2.43], "volume_change_per_unit_strain": 0.47, "band_gap_eV": [5.296, 5.296, 5.285], "charge_+1": {"change_in_formation_energy_meV": [-26, 0, 22], "the_same_at_the_conduction_band_meV": [-26, 0, 11], "mean_distance_from_F_to_its_3_nearest_Zr_Å": [2.215, 2.216, 2.219]}, "charge_0": {"change_in_formation_energy_meV": [24, 0, -26], "mean_distance_from_F_to_its_3_nearest_Zr_Å": [2.224, 2.225, 2.227]}, "(+1/0)_above_the_valence_band_eV": [5.153, 5.103, 5.056]}}, "run_times": ["HSE06 relaxation and search for lower states of the perfect supercell, in the DFT code (144 atoms): 37 s on one H200.", "HSE06 relaxation and search for lower states, in the DFT code, 2 runs (144 atoms): 31 to 32 s each on one H200.", "HSE06 relaxations and searches for lower states under strain of the perfect supercell, in the DFT code, 2 runs (144 atoms): 54 to 107 s each on one H100.", "HSE06 relaxations and searches for lower states under strain of the perfect supercell, in the DFT code (144 atoms): 51 s on one H200.", "HSE06 relaxations and searches for lower states under strain, in the DFT code (144 atoms): 186 s on one H200.", "HSE06 relaxations and searches for lower states under strain, in the DFT code (144 atoms): 209 s on one H100.", "DD-r²SCAN relaxation and search for lower states of the perfect supercell, in the DFT code (144 atoms): 49 s on one H200.", "DD-r²SCAN relaxation and search for lower states, in the DFT code, 2 runs (144 atoms): 50 to 56 s each on one H200.", "r²SCAN relaxation and search for lower states of the perfect supercell, in the DFT code (144 atoms): 147 s on 8 vCPUs (AMD EPYC).", "r²SCAN relaxation and search for lower states, in the DFT code, 2 runs (144 atoms): 151 to 491 s each on 8 vCPUs (AMD EPYC).", "HSEsol relaxation and search for lower states of the perfect supercell, in the DFT code (144 atoms): 46 s on one H200.", "HSEsol relaxation and search for lower states, in the DFT code, 2 runs (144 atoms): 55 to 78 s each on one H200."]}